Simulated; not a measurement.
{"property": "how strain changes a point defect's energies", "host": "silicon", "formula": "Si", "defect": "an interstitial Cu", "symbol": "Cu_i", "method": "Plane-wave PAW DFT, in a supercell of 256 sites with one k-point away from Γ, Gaussian smearing of 0.01 eV and no symmetry, at 0 K and without vibrations, dispersion or spin–orbit coupling. Each charge starts from its own lowest site, structure and spin, which a search of many sites, rebonded shapes and random moves had found in r²SCAN and HSE06, without strain and with an older build. HSE06 relaxed the atoms to 0.005 eV/Å without strain, and to 0.01 at each strain of the series. DD-r²SCAN and r²SCAN each moved the atoms again, without strain. Each method has its own lattice and elastic constants, and its cutoff's middle is 390 eV in HSE06, 450 eV in DD-r²SCAN and 450 eV in r²SCAN. DD-r²SCAN is a dielectric-dependent global hybrid on r²SCAN, whose 8.5% of exact exchange is the inverse of r²SCAN's optical permittivity. G₀W₀ gives only the slope of the host's gap, on r²SCAN's orbitals and lattice and among 6×6×6 k-points, and warned that its gap or screening isn't converged. Each relaxed cell was searched for lower electronic states, with an open shell's net spin held. A strained one starts from the unstrained structure and magnetic order, so another form may come lower under strain. Dipoles come from the stress less the perfect supercell's, averaged over the defect's own symmetry. Charged formation energies have Kumagai and Oba's correction, with r²SCAN's static permittivity and its slope in the strain. Their dipoles take the band edge's own slope, in place of the program's estimated offset.", "known_error": "Against measurements, and as a share of their mean size, HSE06 missed the volumes of 12 dopants in Si, Ge, GaAs and diamond by 20% on average, the pressure shifts of 16 levels in Si, Ge, GaAs and InP by 19%, and the traceless dipoles of 6 defects in Si and diamond by 26%, with every clear sign right. Most of those levels' shifts are largely the band's own. No other host was checked, and so no oxide or nitride.", "definitions": "Strain and stress are positive in tension. The conventional cell's a lies along x and its b in the plane of x and y, and tensors are listed as xx, yy, zz, yz, xz and xy. The elastic dipole is minus the formation energy's slope in the strain, with the atoms' chemical potentials fixed. The relaxation volume is that energy's slope in the pressure, where 1 Å³ is 6.24 meV/GPa. It's the crystal's change of volume at a fixed number of sites. An atom's listed neighbours are only its nearest, and may leave out bonds that are over about a tenth longer. A charged defect's values depend on where its electrons go, and have the Fermi level tied to the valence band's top unless they name the conduction band. Where a strain splits either edge, dipoles and slopes take its mean, while the series takes the highest valence state and the lowest conduction one. Under biaxial strain the crystal is a film on the named plane with a free face, and under uniaxial stress a bar along the named direction with free sides, both by linear elasticity.", "notes": [], "host_crystal": {"space_group": "Fd-3m", "a_b_c_Å": {"HSE06": [5.439, 5.439, 5.439], "DD-r²SCAN": [5.438, 5.438, 5.438], "r²SCAN": [5.444, 5.444, 5.444]}, "volume_per_atom_Å3": {"HSE06": 20.11, "DD-r²SCAN": 20.1, "r²SCAN": 20.17}, "bulk_modulus_GPa": {"HSE06": 98, "DD-r²SCAN": 99, "r²SCAN": 97}, "elastic_constants_in_HSE06_GPa": {"C11": 169, "C12": 63, "C44": 81}, "band_gap_eV": {"HSE06": 1.14, "DD-r²SCAN": 1.13, "r²SCAN": 0.77}, "gap_under_pressure_meV_per_GPa": {"HSE06": -17.8, "DD-r²SCAN": -17.0, "r²SCAN": -17.7, "G₀W₀": -15.4}, "dipole_to_add_per_unit_charge_for_the_conduction_band_in_HSE06_eV": [-1.7, -1.7, -1.7, 0.0, 0.0, 0.0]}, "states": [{"charge": 1, "net_spin_μB": 0, "structure_in_HSE06": {"point_group_within_0.04_Å": "-43m", "in_words": "One Cu lies between the sites, with 4 Si at 2.43 Å and 6 Si at 2.74 Å.", "nearest_atoms_Å": ["Cu 0.00 0.00 0.00", "Si 1.40 -1.41 -1.40", "Si -1.41 1.40 -1.40", "Si 1.40 1.40 1.41", "Si -1.41 -1.40 1.41", "Si 0.00 0.00 -2.74", "Si -2.74 0.00 0.00", "Si 0.00 -2.74 0.00", "Si 0.00 2.74 0.00", "Si 2.74 0.00 0.00", "Si 0.00 0.00 2.74"]}, "Bader_charges_and_volumes_in_HSE06": "Cu +0.20 e and 12.3 Å³", "elastic_dipole_eV": {"HSE06": [3.8, 3.8, 3.8, 0.0, 0.0, 0.0], "DD-r²SCAN": [3.4, 3.4, 3.4, 0.0, 0.0, 0.0], "r²SCAN": [3.3, 3.3, 3.3, 0.0, 0.0, 0.0]}, "relaxation_volume_Å3": {"HSE06": 6.3, "DD-r²SCAN": 5.6, "r²SCAN": 5.5}, "relaxation_volume_with_the_Fermi_level_at_the_conduction_band_Å3": {"HSE06": 3.4, "DD-r²SCAN": 2.8, "r²SCAN": 2.7}, "slopes_of_the_formation_energy": {"meV_per_%_of_biaxial_strain": {"(0 0 1)": {"HSE06": -48, "DD-r²SCAN": -44, "r²SCAN": -42}}, "meV_per_%_of_strain_under_uniaxial_stress": {"[1 1 0]": {"HSE06": -23, "DD-r²SCAN": -20, "r²SCAN": -20}}}}, {"charge": 0, "net_spin_μB": 1, "structure_in_HSE06": {"point_group_within_0.04_Å": "-43m", "in_words": "One Cu lies between the sites, with 4 Si at 2.42 to 2.43 Å and 6 Si at 2.74 Å.", "nearest_atoms_Å": ["Cu 0.00 0.00 0.00", "Si -1.40 -1.40 -1.40", "Si 1.40 -1.40 1.40", "Si 1.40 1.40 -1.40", "Si -1.40 1.40 1.40", "Si -2.74 0.00 0.00", "Si 0.00 0.00 2.74", "Si 0.00 -2.74 0.00", "Si 0.00 0.00 -2.74", "Si 2.74 0.00 0.00", "Si 0.00 2.74 0.00"]}, "Bader_charges_and_volumes_in_HSE06": "Cu +0.06 e and 12.7 Å³", "elastic_dipole_eV": {"HSE06": [3.0, 3.0, 3.0, 0.0, 0.0, 0.0], "DD-r²SCAN": [2.6, 2.6, 2.6, 0.0, 0.0, 0.0], "r²SCAN": [2.5, 2.5, 2.5, 0.0, 0.0, 0.0]}, "relaxation_volume_Å3": {"HSE06": 4.8, "DD-r²SCAN": 4.3, "r²SCAN": 4.1}, "slopes_of_the_formation_energy": {"meV_per_%_of_biaxial_strain": {"(0 0 1)": {"HSE06": -37, "DD-r²SCAN": -33, "r²SCAN": -31}}, "meV_per_%_of_strain_under_uniaxial_stress": {"[1 1 0]": {"HSE06": -17, "DD-r²SCAN": -16, "r²SCAN": -15}}}}], "levels": [{"transition": "(+1/0)", "above_the_valence_band_eV": {"HSE06": 1.04, "DD-r²SCAN": 0.93, "r²SCAN": 0.66}, "growth_of_its_distance_from_the_valence_band_meV_per_GPa": {"HSE06": -9, "DD-r²SCAN": -8, "r²SCAN": -9}, "growth_of_its_distance_from_the_conduction_band_meV_per_GPa": {"HSE06": -9, "DD-r²SCAN": -9, "r²SCAN": -9}}], "agreement_of_the_methods": "Each of the defect's volumes and slopes has 3 methods. Of the 9 that aren't close to zero, they agree on every sign, and their range is a median 13% of the largest size. They agree on the order of the charges' volumes.", "series_in_HSE06": {"hydrostatic_pressure": {"volume_change_%": [-1.5, 0.0, 1.5], "pressure_GPa": [1.52, 0.0, -1.42], "band_gap_eV": [1.109, 1.136, 1.162], "charge_+1": {"change_in_formation_energy_meV": [60, 0, -56], "the_same_at_the_conduction_band_meV": [32, 0, -30], "mean_distance_from_Cu_to_its_4_nearest_Si_Å": [2.424, 2.433, 2.442]}, "charge_0": {"change_in_formation_energy_meV": [45, 0, -44], "mean_distance_from_Cu_to_its_4_nearest_Si_Å": [2.417, 2.426, 2.434]}, "(+1/0)_above_the_valence_band_eV": [1.023, 1.037, 1.05]}, "biaxial_strain_on_(0 0 1)": {"strain_%": [-2.0, -1.0, 0.0, 1.0, 2.0], "stress_GPa": [-3.92, -1.9, 0.0, 1.8, 3.49], "volume_change_per_unit_strain": 1.26, "band_gap_eV": [0.89, 1.015, 1.136, 0.965, 0.799], "rise_of_the_valence_top_beyond_its_mean_slope_meV": [97, 46, 0, 86, 169], "what_spin–orbit_coupling_would_add_to_that_rise_meV": [0, 0, 0, -14, -16], "charge_+1": {"change_in_formation_energy_meV": [193, 94, 0, 37, 71], "the_same_at_the_conduction_band_meV": [-53, -27, 0, -134, -266], "mean_distance_from_Cu_to_its_4_nearest_Si_Å": [2.418, 2.425, 2.433, 2.44, 2.448]}, "charge_0": {"change_in_formation_energy_meV": [32, 25, 0, -52, -133], "mean_distance_from_Cu_to_its_4_nearest_Si_Å": [2.414, 2.419, 2.426, 2.433, 2.442]}, "(+1/0)_above_the_valence_band_eV": [0.877, 0.968, 1.037, 0.948, 0.833], "notes": ["At +2%, (+1/0) lies in the conduction band, so the charge 0 isn't stable in the gap there, though the supercell holds it."]}, "uniaxial_stress_along_[1 1 0]": {"strain_%": [-1.0, 0.0, 1.0], "stress_GPa": [-1.76, 0.0, 1.7], "volume_change_per_unit_strain": 0.59, "band_gap_eV": [1.027, 1.136, 1.048], "rise_of_the_valence_top_beyond_its_mean_slope_meV": [74, 0, 40], "what_spin–orbit_coupling_would_add_to_that_rise_meV": [-13, 0, -5], "charge_+1": {"change_in_formation_energy_meV": [96, 0, 16], "the_same_at_the_conduction_band_meV": [-13, 0, -72], "mean_distance_from_Cu_to_its_4_nearest_Si_Å": [2.429, 2.433, 2.436]}, "charge_0": {"change_in_formation_energy_meV": [10, 0, -29], "mean_distance_from_Cu_to_its_4_nearest_Si_Å": [2.423, 2.426, 2.429]}, "(+1/0)_above_the_valence_band_eV": [0.951, 1.037, 0.992]}}, "run_times": ["HSE06 relaxation and search for lower states of the perfect supercell, in the DFT code (256 atoms): 30 s on one H200.", "HSE06 relaxation and search for lower states, in the DFT code, 2 runs (257 atoms): 49 to 50 s each on one H200.", "HSE06 relaxations and searches for lower states under strain of the perfect supercell, in the DFT code, 2 runs (256 atoms): 59 to 105 s each on one H100.", "HSE06 relaxations and searches for lower states under strain of the perfect supercell, in the DFT code (256 atoms): 61 s on one H200.", "HSE06 relaxations and searches for lower states under strain, in the DFT code, 2 runs (257 atoms): 293 s each on one H200.", "DD-r²SCAN relaxation and search for lower states of the perfect supercell, in the DFT code (256 atoms): 47 s on one H200.", "DD-r²SCAN relaxation and search for lower states, in the DFT code (257 atoms): 59 s on one H200.", "DD-r²SCAN relaxation and search for lower states, in the DFT code (257 atoms): 64 s on one H100.", "r²SCAN relaxation and search for lower states of the perfect supercell, in the DFT code (256 atoms): 158 s on 16 vCPUs (AMD EPYC).", "r²SCAN relaxation and search for lower states, in the DFT code, 2 runs (257 atoms): 167 to 212 s each on 16 vCPUs (AMD EPYC)."]}